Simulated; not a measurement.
{"formula": "SrNp2S5", "space_group": "P2_1/c", "property": "Bader charges", "method": {"name": "r²SCAN, with Bader's analysis of the density", "program": "our DFT code", "known_error": "In our tests on over 100 crystals, our DFT code's and VASP's mean charges of an element differed by 0.01 e in the median, and by about 0.3 e at most, in perchlorates, where our DFT code's match a calculation with all the electrons."}, "notes": ["Sites are numbered by element in the order of the structure's list, and are given only where an element's atoms differ by 0.05 e or more.", "A Bader charge is not an oxidation state: in a salt it's usually smaller, and in an alloy it also counts how the atoms share the space.", "Our own script averages the atoms' charges, and gives any maximum of the density on a bond between two like atoms of a non-metal or metalloid to those atoms.", "The values leave out spin–orbit coupling.", "The remaining notes are on the crystal's structure and ground state.", "A partly filled 5f shell has several states in r²SCAN, and a calculation can end in one that is up to 0.1 eV per atom above the lowest, with another gap and another ranking of the magnetic orders.", "The ground state's moments on neptunium are the spins alone, without the orbital moments that spin–orbit coupling brings. The real moments on neptunium, and their order, may be quite different, or they may vanish.", "r²SCAN puts the filled 5f levels of neptunium too high and the empty ones too low, so the real gap may be much wider than r²SCAN's.", "r²SCAN can choose the wrong magnetic order, or give one to a crystal that really has none."], "caution": "The crystal's structure or ground state is in some doubt; see the notes after the results.", "values": {"mean_charges_e": {"Sr": 1.55, "Np": 2.05, "S": -1.13}, "charges_of_unlike_sites_e": {"S1": -1.17, "S2": -1.18, "S3": -1.17, "S4": -1.13, "S5": -1.03}, "mean_basin_volumes_Å3": {"Sr": 18.4, "Np": 18.6, "S": 25.4}}, "structure": {"cell": {"a": 8.293, "b": 7.475, "c": 11.793, "beta": 90.35}, "sites": [["Sr", "4e", 0.0068, 0.0482, 0.3291], ["Np", "4e", 0.2505, 0.5577, 0.4947], ["Np", "4e", 0.4996, 0.5121, 0.1762], ["S", "4e", 0.0352, 0.1797, 0.0786], ["S", "4e", 0.2662, 0.6883, 0.7136], ["S", "4e", 0.275, 0.1644, 0.8119], ["S", "4e", 0.2863, 0.547, 0.9984], ["S", "4e", 0.4628, 0.1599, 0.1024]], "relaxed_in": "r²SCAN", "starting_structure": "a guess, made by putting other elements into another crystal's structure, and relaxing or resizing it with learned potentials"}, "ground_state": {"method": "r²SCAN", "program": "our DFT code", "energy_above_hull_meV_per_atom": 0, "magnetic_order": "ferromagnetic"}, "notes_on_the_results": {"notes": ["The remaining notes are on the crystal's structure and ground state.", "The ground state's band edges weren't searched for again with spin–orbit coupling, so its gap with that may be too wide."]}, "run_times": {"this_property": ["Our DFT code, r²SCAN single point with Bader charges (32 atoms, 64 k-points, spin-polarised): 28 min on 16 vCPUs (Intel Xeon)."]}}